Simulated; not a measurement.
{"property": "cleavage with guests", "host": "Co", "host_structure": "hcp", "plane": "(0 0 0 1)", "guest": "F between sites", "coverage": "4.78 per nm², which is 1 in 4 of the plane's own cells", "series": ["The cleavage of hcp Co on (0 0 0 1), with guests between sites, 1 in 4 cells", "The cleavage of hcp Co on (0 0 0 1), with F between sites"], "definition": "The guests lie in an ordered sheet at the cut. The work of separation is the energy to part the crystal at a cut, per unit area, and so is the sum of the two new faces' energies. The rigid one moves the two sides apart with no atom relaxed, and the traction is its slope with the opening. The relaxed work's change for each guest is the guest's energy on the new face less that in the crystal, which is the segregation energy in Rice and Wang's theory of embrittlement. A negative one weakens the crystal. The number of guests is fixed, as in a fast fracture, and every cell is neutral. The relaxed work takes them from their lowest form in the crystal to their lowest on a face, and the rigid one parts the crystal as it has relaxed around them. The rigid values are those of one cut. The cut one layer further along, or one that leaves the guests on the other half, can be weaker. Other defects of the same atoms in the crystal, such as a guest on a host atom's site, with that atom pushed out, weren't searched, and may be lower. The z axis is the plane's normal, so a slab's upper face is (0 0 0 1).", "method": "PBEsol in VASP 6.6.1 (a patched build), on 32 sites that are 15.9 Å thick, in a cell of 4.91 × 4.91 Å at 60°, with about 12.5 Å of vacuum once they're apart. The learned potential PET-OMat ranked the plane's cuts, of which PBEsol's lowest was taken, and searched the clean faces for a reconstruction in this cell. PET-MAD then relaxed the guest from a grid over the faces and from just under them, and from the crystal's empty spheres near the cut, in 138 relaxations. PBEsol relaxed the lowest forms, and every value and structure here is DFT's. In the crystal the plane's lattice and the cell's lean were held, and its height relaxed on the coarser mesh, so the traction at no opening isn't quite zero. The guest was given no moment of its own in its relaxations. Proposed forms in which a layer peels off, or a whole dense plane of a clean face slides onto other sites, were left out, since in a metastable crystal they begin another phase. The slab's middle, with 8 of its atoms, was held as in the crystal. The rest was relaxed on 36 k-points, and the energy is on 81 k-points, with Methfessel–Paxton smearing of 0.16 eV and, where its faces differ, a dipole correction. A relaxation had that only if the slab has a gap and its two vacuum levels differ by over 1 eV. The closed cell has the same points in the plane, and its cut was opened by lengthening its third vector, with fewer points along that as it opens, which can move the curve's tail by up to 3% of the work. All values are from plane waves to 600 eV and the PAW datasets Co_sv_GW and F_GW_new. Stresses were corrected for the basis's Pulay stress. The runs had collinear spin, from a ferromagnetic start. r²SCAN, RPBE and r²SCAN+rVV10 repeated the key energies, and the traction at PBEsol's peak, as single points on its structures, strained to their own lattices, but for r²SCAN+rVV10, which is on r²SCAN's. The other functionals had the starting moments of PBEsol's magnetic states, and tried no others. Bader's charges are from critic2. Neighbours are listed out to 2.98 Å, or to 1.22 times the nearest one's distance if that is more, and gaps are those on the k-mesh. There is no spin–orbit coupling, zero-point motion or temperature.", "known_errors": "Values of this sort haven't been checked against measurements. In a few tests, a finer k-mesh, a thicker slab or single points in a second code, our DFT code, moved a guest's change in the relaxed work by about 0.01 eV, or under 1% of its cell's work. A harder search of 9 random cases moved none by over 0.01 eV. Those forms are included, but a face, or a guest on a site, may have a lower one too. The changes in the rigid work and the traction depend far more on the guest's form, and on how it lies to the cut: with N in AlN, two equally low forms give the first as 0.0 and −1.0 eV. r²SCAN overstates ferromagnetic metals' moments, so PBEsol is the main method here.", "change_in_the_relaxed_work_eV_per_guest": {"PBEsol": -5.09, "r2SCAN": -4.78, "RPBE": -4.74, "r2SCAN+rVV10": -4.83}, "agreement_on_that_change": "The methods agree on the sign. They span 0.35 eV, or 7% of their mean size.", "change_in_the_relaxed_work_percent": {"PBEsol": -76.9, "r2SCAN": -82.7, "RPBE": -91.1, "r2SCAN+rVV10": -72.2}, "change_in_the_rigid_work_eV_per_guest": {"PBEsol": -4.24, "r2SCAN": -3.8, "RPBE": -3.95, "r2SCAN+rVV10": -3.85}, "change_in_the_peak_traction_percent": {"PBEsol": -63.3, "r2SCAN": -68.7, "RPBE": -71.0, "r2SCAN+rVV10": -64.7}, "agreement_on_the_traction's_change": "The methods agree on the sign. They span 7.7 percentage points, or 12% of their mean size.", "relaxed_work_of_separation_J_per_m2": {"with_guests": {"PBEsol": 1.172, "r2SCAN": 0.758, "RPBE": 0.339, "r2SCAN+rVV10": 1.412}, "clean": {"PBEsol": 5.07, "r2SCAN": 4.38, "RPBE": 3.8, "r2SCAN+rVV10": 5.07}}, "peak_traction_GPa": {"with_guests": {"PBEsol": 13.3, "r2SCAN": 10.9, "RPBE": 8.4, "r2SCAN+rVV10": 13.0}, "clean": {"PBEsol": 36.3, "r2SCAN": 34.7, "RPBE": 28.9, "r2SCAN+rVV10": 36.9}}, "cut": {"bonds_broken_in_the_cell": "12 Co–Co of 2.44 Å", "outermost_atoms": "4 Co on both faces", "gap_between_its_atomic_planes_ang": 1.98}, "perfect_crystal_PBEsol": {"space_group": "P6_3/mmc (194)", "conventional_cell_to_which_the_indices_refer": {"a_ang": 2.457, "c_ang": 3.969, "gamma": 120.0}, "atoms": [{"element": "Co", "neighbours_ang": "6 Co at 2.439, 6 Co at 2.457", "bader_charge_e": 0.0, "moment_muB": 1.64}]}, "guest_in_the_crystal_PBEsol": {"distance_from_the_cut's_middle_ang": 0.0, "neighbours_ang": "6 Co at 1.997", "bader_charge_e": -0.79, "moment_muB": 0.12, "expansion_along_the_normal_ang": 0.46, "starts_on_the_coarser_mesh": [{"start": "one of the search's", "ended": "as the one given"}, {"start": "one of the search's", "energy_eV": 0.19, "distance_from_the_cut's_middle_ang": 0.35, "neighbours_ang": "2 Co at 1.900, 1 Co at 1.914, 1 Co at 1.976, 2 Co at 2.711, 1 Co at 2.778, 2 Co at 2.822, 2 Co at 2.953", "moment_muB": 0.1}, {"start": "a shake of the best", "energy_eV": 0.0}], "structure": {"cell_ang": [[4.915, 0.0, 0.0], [2.457, 4.256, 0.0], [0.0, 0.0, 16.338]], "atoms_ang": ["Co -1.296 -0.774 1.296", "Co -1.218 0.704 3.197", "Co -1.199 -0.718 5.204", "Co -1.206 0.698 7.184", "Co -1.206 -0.722 9.167", "Co -1.199 0.694 11.147", "Co -1.218 -0.729 13.154", "Co -1.296 0.750 15.055", "Co 0.024 1.512 1.296", "Co 0.024 2.825 3.268", "Co 0.024 1.399 5.204", "Co 0.024 2.825 7.181", "Co 0.024 1.408 9.167", "Co 0.024 2.825 11.143", "Co 0.024 1.421 13.154", "Co 0.024 2.825 15.306", "Co 1.344 -0.774 1.296", "Co 1.265 0.704 3.197", "Co 1.246 -0.718 5.204", "Co 1.254 0.698 7.184", "Co 1.254 -0.722 9.167", "Co 1.246 0.694 11.147", "Co 1.265 -0.729 13.154", "Co 1.344 0.750 15.055", "Co 2.481 1.406 1.045", "Co 2.481 2.810 3.197", "Co 2.481 1.406 5.208", "Co 2.481 2.824 7.184", "Co 2.481 1.406 9.170", "Co 2.481 2.832 11.147", "Co 2.481 1.406 13.083", "Co 2.481 2.720 15.055", "F 0.024 -0.012 16.345"]}}, "guest_on_a_face_PBEsol": {"face": "upper", "height_over_the_host's_outermost_atom_ang": 1.42, "neighbours_ang": "3 Co at 2.034", "bader_charge_e": -0.67, "moment_muB": 0.12, "work_function_eV": {"upper_face": 5.45, "lower_face": 5.14}, "moment_muB_per_cell": 51.69, "starts_on_the_coarser_mesh": [{"start": "one of the search's", "energy_eV": 0.04, "face": "upper", "height_over_the_host's_outermost_atom_ang": 1.46, "neighbours_ang": "3 Co at 2.046", "moment_muB": 0.1}, {"start": "one of the search's", "ended": "as the one given"}, {"start": "a shake of the best", "energy_eV": 0.0}], "structure": {"cell_ang": [[4.915, 0.0, 0.0], [2.457, 4.256, 0.0], [0.0, 0.0, 26.4]], "atoms_ang": ["Co -1.228 -0.710 6.295", "Co -1.229 0.709 8.223", "Co -1.229 -0.709 10.236", "Co -1.228 0.709 12.203", "Co -1.228 -0.709 14.188", "Co -1.226 0.711 16.153", "Co -1.234 -0.706 18.163", "Co -1.262 0.690 20.122", "Co 0.000 1.419 6.294", "Co 0.000 2.838 8.223", "Co 0.000 1.419 10.238", "Co 0.000 2.837 12.203", "Co 0.000 1.419 14.188", "Co 0.000 2.835 16.153", "Co 0.000 1.419 18.162", "Co 0.000 2.876 20.122", "Co 1.229 -0.710 6.295", "Co 1.229 0.709 8.223", "Co 1.230 -0.709 10.236", "Co 1.229 0.709 12.203", "Co 1.229 -0.709 14.188", "Co 1.227 0.711 16.153", "Co 1.235 -0.706 18.163", "Co 1.263 0.690 20.122", "Co 2.458 1.419 6.295", "Co 2.458 2.837 8.224", "Co 2.458 1.418 10.236", "Co 2.458 2.837 12.203", "Co 2.458 1.419 14.188", "Co 2.458 2.837 16.159", "Co 2.458 1.411 18.163", "Co 2.458 2.837 20.039", "F 0.000 1.419 21.541"]}}, "clean_slab_PBEsol": {"work_function_eV": 5.13, "moment_muB_per_cell": 51.3, "largest_move_from_the_crystal's_sites_ang": 0.04}, "rigid_opening_with_guests_PBEsol": {"columns": ["opening_ang", "energy_J_per_m2", "traction_GPa", "largest_moment_muB"], "rows": ["0 | 0.0 | 0.22 | 1.74", "0.25 | 0.172 | 11.0 | 1.77", "0.45 | 0.423 | 13.3 | 1.78", "0.51 | 0.504 | 13.3 | 1.78", "0.65 | 0.688 | 13.0 | 1.78", "0.9 | 0.991 | 11.1 | 1.8", "1.4 | 1.434 | 6.62 | 1.81", "2.2 | 1.768 | 2.2 | 1.81", "apart | 1.895 | – | 1.81"]}, "rigid_opening_clean_PBEsol": {"columns": ["opening_ang", "energy_J_per_m2", "traction_GPa", "largest_moment_muB"], "rows": ["0 | 0.0 | -0.28 | 1.64", "0.25 | 0.416 | 28.7 | 1.7", "0.45 | 1.076 | 35.7 | 1.74", "0.54 | 1.403 | 36.3 | 1.75", "0.65 | 1.801 | 35.6 | 1.76", "0.9 | 2.638 | 30.7 | 1.77", "1.4 | 3.866 | 18.5 | 1.77", "2.2 | 4.782 | 6.15 | 1.76", "apart | 5.146 | – | 1.75"]}, "run_times": ["PBEsol relaxation of the crystal, in VASP (2 atoms): 621 s on 16 vCPUs (AMD EPYC).", "a search of cuts and their faces on the learned potential PET-OMat (8 atoms): 59 s on 16 vCPUs (Intel Xeon).", "PBEsol relaxation of a slab, in VASP (8 atoms): 302 s on 16 vCPUs (AMD EPYC).", "PBEsol relaxation of a slab, from a shake, in VASP (8 atoms): 1,439 s on 16 vCPUs (AMD EPYC).", "a search of faces in a wider cell on the learned potential PET-OMat (32 atoms): 174 s on 16 vCPUs (AMD EPYC).", "PBEsol relaxation of a slab, in VASP, 3 runs (32 to 33 atoms): 1,550 to 4,718 s each on 32 vCPUs (AMD EPYC).", "PBEsol relaxation of a slab, from a shake, in VASP, 2 runs (32 to 33 atoms): 7,140 to 11,668 s each on 32 vCPUs (AMD EPYC, Intel Xeon).", "a search of a guest's sites on the learned potential PET-MAD (32 atoms): 104 s on 16 vCPUs (AMD EPYC).", "PBEsol single point of the closed cell, in VASP, 3 runs (32 to 33 atoms): 987 to 2,441 s each on 32 vCPUs (AMD EPYC, Intel Xeon).", "PBEsol single point of a slab, in VASP, 4 runs (32 to 33 atoms): 1,635 to 3,677 s each on 32 vCPUs (AMD EPYC, Intel Xeon).", "PBEsol single point of a partly opened cut, in VASP, 14 runs (32 to 33 atoms): 1,065 to 3,491 s each on 32 vCPUs (AMD EPYC, Intel Xeon).", "r²SCAN relaxation of the crystal, in VASP (2 atoms): 538 s on 16 vCPUs (AMD EPYC).", "r²SCAN single point of the closed cell, in VASP, 2 runs (32 to 33 atoms): 1,432 to 6,882 s each on 32 vCPUs (AMD EPYC).", "r²SCAN single point of a slab, in VASP, 4 runs (32 to 33 atoms): 1,884 to 5,954 s each on 32 vCPUs (AMD EPYC, Intel Xeon).", "r²SCAN single point of a partly opened cut, in VASP, 2 runs (32 to 33 atoms): 2,935 to 3,230 s each on 32 vCPUs (AMD EPYC, Intel Xeon).", "RPBE relaxation of the crystal, in VASP (2 atoms): 219 s on 16 vCPUs (AMD EPYC).", "RPBE single point of the closed cell, in VASP, 2 runs (32 to 33 atoms): 1,320 to 2,474 s each on 32 vCPUs (AMD EPYC).", "RPBE single point of a slab, in VASP, 4 runs (32 to 33 atoms): 1,266 to 3,352 s each on 32 vCPUs (AMD EPYC, Intel Xeon).", "RPBE single point of a partly opened cut, in VASP, 2 runs (32 to 33 atoms): 1,412 to 3,406 s each on 32 vCPUs (AMD EPYC, Intel Xeon).", "r²SCAN+rVV10 single point of the closed cell, in VASP, 2 runs (32 to 33 atoms): 2,152 to 3,628 s each on 32 vCPUs (Intel Xeon).", "r²SCAN+rVV10 single point of a slab, in VASP, 4 runs (32 to 33 atoms): 2,270 to 3,450 s each on 32 vCPUs (AMD EPYC, Intel Xeon).", "r²SCAN+rVV10 single point of a partly opened cut, in VASP, 2 runs (32 to 33 atoms): 3,338 to 3,358 s each on 32 vCPUs (AMD EPYC).", "a search of a guest's sites under the faces on the learned potential PET-MAD (32 atoms): 86 s on 16 vCPUs (AMD EPYC).", "a search of a guest's sites in the crystal on the learned potential PET-MAD (32 atoms): 136 s on 16 vCPUs (Intel Xeon).", "PBEsol relaxation of the crystal with its guest, in VASP, 4 runs (33 atoms): 4,389 to 9,494 s each on 32 vCPUs (AMD EPYC).", "PBEsol relaxation of the crystal with its guest, from a shake, in VASP (33 atoms): 7,445 s on 32 vCPUs (Intel Xeon)."]}